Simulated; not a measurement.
{"material": "P6₃/mmc LiO(11-20) on Pm-3m K₃AuO(110)", "family": "junctions of semiconductors and insulators", "design": {"substrate": "K3AuO", "film": "LiO", "fit": 1}, "method": "One abrupt interface between two stoichiometric slabs in vacuum, at 0 K, with the film strained to the substrate. Indices are on the axes of each space group's standard setting. Each crystal was relaxed beforehand in r²SCAN+rVV10 in VASP. The learned potential PET-MAD ranked its faces and endings, and with D3 chose the arrangement, and but for magnetic metals and some other magnets set the film's thinning and inner displacements and each slab's far face, which DFT holds as they are. r²SCAN+rVV10 in our DFT code (PAW, 480 eV, dipole correction) relaxed up to 6 Å on each side of the interface, and the same atoms of each slab alone, for up to three pairs of endings. The values are those of the pair with the highest work of separation less the cost of its two cuts, which is the potential's less what the bare slabs gain in DFT. Band edges are those of the unstrained bulk crystals in HSE06, plus any spin–orbit shift from r²SCAN in VASP, lined up by the atoms' potentials in each slab's middle, and followed to the interface along any field there.", "check_against_measurements": {"summary": "The valence offsets were compared with published measurements on 103 pairs, whatever face was measured, and the conduction offsets on 40, many of them derived from measured gaps. They were 0.91 and 0.93 eV off (root mean square). Half of the valence offsets were within 0.38 eV, but 19 missed by over 1 eV, and the worst by 3.9 eV. Sorted afterwards, those with a face that is said to be made neutral by a partly filled plane, or with a warning of a field, did no better than predicting no change, and those with a gap of over 6 eV were about 1.2 eV off. The work and the dipole are unchecked. About a fifth of the library was added after this comparison: most of its magnets, ordered alloys and semimetals, every crystal of over 24 atoms, and those with Pr, Nd or a noble gas.", "properties": {"valence offset": {"bar": "missed, with a mean error in a change of 0.92 eV, against a bar of 0.35 and 1.76 for predicting no change", "least_change_taken_as_resolved": "0.95 eV"}, "conduction offset": {"bar": "missed, with a mean error in a change of 0.70 eV, against a bar of 0.35 and 1.42 for predicting no change", "least_change_taken_as_resolved": "0.95 eV"}}}, "warnings": ["Nothing tests how far the two crystals would react in time, or whether this interface could be grown. Other faces, endings or oxygen contents can give very different values."], "caution": "Some of these results are doubtful; see the notes after them.", "substrate": {"formula": "K3AuO", "space_group": "Pm-3m", "lattice_lengths_A": [5.185, 5.185, 5.185], "face": "(110)", "cells_in_the_ending": 1, "outer_planes_before_relaxing": "K, KAuO at 1.8 Å (the cut goes through a plane of K₂, and leaves it partly filled, with K)", "on_the_relaxed_bare_face": "each element's outermost atom lies at a depth of 0.0 Å for K, 1.3 Å for O and 1.6 Å for Au", "hse06_gap_eV": 1.41, "r2scan_rvv10_gap_without_spin_orbit_coupling_eV": 0.65, "spin_orbit_coupling_included": true, "bare_ionisation_energy_eV": 2.37, "bare_electron_affinity_eV": 0.96}, "film": {"formula": "LiO", "space_group": "P6_3/mmc", "lattice_lengths_A": [3.1, 3.1, 7.562], "face": "(11-20)", "cells_in_the_ending": 1, "outer_planes_before_relaxing": "Li₄O₄, Li₄O₄ at 1.6 Å", "on_the_relaxed_bare_face": "each element's outermost atom lies at a depth of 0.0 Å for Li and 0.1 Å for O", "note": "The lattice lengths are the unstrained crystal's, and the bare levels the strained film's.", "hse06_gap_eV": 4.36, "r2scan_rvv10_gap_without_spin_orbit_coupling_eV": 2.72, "spin_orbit_coupling_included": false, "bare_ionisation_energy_eV": 6.01, "bare_electron_affinity_eV": 1.64}, "fit": "1 cell of LiO(11-20) on 1 of K₃AuO(110), with [1-100] along [001], in 38.0 Å² and 118 atoms; the film is strained by −3.0% and −3.4% in the plane and +1.2% along its normal", "values": {"valence_offset_eV": -1.1, "conduction_offset_eV": 1.86, "work_of_separation_J_per_m2": 0.8, "shortest_distance_across_A": 1.84, "interface_dipole_eV": 2.54, "alignment": "straddling (type I), with the lower conduction edge in K₃AuO and the higher valence edge in K₃AuO"}, "standard_errors": {}, "definitions": {"valence_offset_eV": "The film's valence edge less the substrate's.", "conduction_offset_eV": "The film's conduction edge less the substrate's.", "work_of_separation_J_per_m2": "The energy to part the interface into two relaxed slabs, with the film still strained.", "shortest_distance_across_A": "The shortest distance between an atom of the substrate and one of the film.", "interface_dipole_eV": "How far joining raises the film's levels against the substrate's, from where a common vacuum level puts them."}, "search": ["the learned potential PET-MAD, with D3's dispersion, relaxed 32 placings, and has a work of separation of 0.95 J/m² for this one", "K₃AuO ends, before relaxing and in one cell of its face, in K, KAuO at 1.8 Å (the cut goes through a plane of K₂, and leaves it partly filled, with K)", "LiO ends, before relaxing and in one cell of its face, in Li₄O₄, Li₄O₄ at 1.6 Å"], "other_endings": [], "bonding": "shortest distance across 1.84 Å (Li–O, the film's atom first); contacts within 1.17 times their covalent radii and 0.7 Å of both atoms' shortest: Li–O 2.6 per nm² at 1.84 Å, O–K 10.5 per nm² at 2.43–2.80 Å, Li–K 2.6 per nm² at 2.99 Å", "structure": {"cell_A": [[5.185, 0.0, 0.0], [0.0, 7.333, 0.0], [0.0, 0.0, 51.84]], "symbols": "K K Au O K K K Au O K K K Au O K K K Au O K K K Au O K K K Au O K Li Li Li Li O O O O Li Li Li Li O O O O Li Li Li Li O O O O Li Li Li Li O O O O Li Li Li Li O O O O Li Li Li Li O O O O Li Li Li Li O O O O Li Li Li Li O O O O Li Li Li Li O O O O Li Li Li Li O O O O Li Li Li Li O O O O", "substrate_atoms": 30, "positions_from_the_learned_potential_A": [[2.59, 2.06, 6.68], [0.0, 6.96, 8.04], [5.18, 3.42, 8.32], [2.59, 0.08, 8.07], [2.59, 5.34, 9.74], [2.59, 1.65, 10.12], [0.0, 3.67, 11.75], [0.0, 0.0, 11.75], [2.59, 3.67, 11.75], [2.59, 1.83, 13.58], [2.59, 5.5, 13.58], [0.0, 0.0, 15.42], [0.0, 3.67, 15.42], [2.59, 0.0, 15.42], [2.59, 5.5, 17.25], [2.59, 1.83, 17.25], [0.0, 3.67, 19.08], [0.0, 0.0, 19.08], [2.59, 3.67, 19.08], [2.59, 1.83, 20.92], [2.59, 5.5, 20.92], [5.18, 0.05, 22.69], [5.15, 3.61, 22.73], [2.58, 0.0, 22.79], [2.53, 5.25, 24.33], [2.59, 1.86, 24.71], [5.1, 3.5, 26.79], [0.04, 0.15, 25.96], [2.55, 3.84, 26.62], [2.65, 6.35, 27.18], [4.32, 5.26, 44.91], [4.32, 1.6, 44.91], [2.33, 3.43, 45.16], [1.13, 7.09, 45.16], [2.78, 0.52, 45.11], [0.68, 2.67, 45.1], [0.68, 4.19, 45.11], [2.78, 6.34, 45.1], [1.73, 5.26, 43.6], [1.72, 1.6, 43.6], [5.15, 3.43, 43.54], [3.49, 7.1, 43.54], [0.09, 0.52, 43.61], [3.36, 2.68, 43.6], [3.36, 4.18, 43.61], [0.09, 6.34, 43.61], [4.32, 5.26, 41.96], [4.31, 1.6, 41.96], [2.57, 3.43, 42.01], [0.88, 7.1, 42.01], [2.62, 0.52, 41.99], [0.82, 2.67, 41.99], [0.83, 4.19, 41.99], [2.63, 6.34, 41.99], [1.73, 5.26, 40.44], [1.72, 1.6, 40.44], [0.01, 3.43, 40.44], [3.44, 7.1, 40.44], [0.01, 0.52, 40.44], [3.44, 2.68, 40.44], [3.44, 4.19, 40.44], [0.01, 6.34, 40.44], [4.32, 5.26, 38.87], [4.32, 1.6, 38.87], [2.6, 3.43, 38.87], [0.85, 7.1, 38.87], [2.6, 0.52, 38.87], [0.85, 2.68, 38.87], [0.85, 4.19, 38.87], [2.6, 6.34, 38.87], [1.73, 5.26, 37.3], [1.72, 1.6, 37.3], [0.01, 3.43, 37.3], [3.44, 7.1, 37.3], [0.01, 0.52, 37.3], [3.44, 2.68, 37.3], [3.44, 4.19, 37.3], [0.01, 6.34, 37.3], [4.32, 5.26, 35.74], [4.32, 1.6, 35.74], [2.6, 3.43, 35.73], [0.85, 7.1, 35.73], [2.6, 0.52, 35.73], [0.85, 2.68, 35.73], [0.85, 4.19, 35.74], [2.6, 6.34, 35.74], [1.73, 5.26, 34.17], [1.72, 1.6, 34.17], [0.01, 3.43, 34.17], [3.44, 7.1, 34.17], [0.01, 0.52, 34.16], [3.44, 2.68, 34.17], [3.44, 4.19, 34.17], [0.01, 6.34, 34.17], [4.3, 5.24, 32.65], [4.3, 1.62, 32.63], [2.57, 3.42, 32.61], [0.87, 7.1, 32.6], [2.61, 0.52, 32.61], [0.83, 2.67, 32.58], [0.83, 4.19, 32.6], [2.61, 6.33, 32.64], [1.73, 5.17, 30.99], [1.73, 1.72, 30.9], [5.15, 3.41, 31.03], [3.45, 7.11, 31.11], [0.04, 0.53, 30.99], [3.41, 2.66, 31.06], [3.39, 4.16, 31.08], [0.05, 6.35, 31.02], [4.24, 5.19, 29.8], [4.22, 1.64, 29.68], [2.08, 3.48, 28.35], [1.03, 7.1, 29.59], [2.71, 0.48, 29.41], [0.65, 2.68, 29.36], [0.64, 4.2, 29.4], [2.71, 6.31, 29.61]], "relaxed_positions_A": [[2.59, 2.06, 6.68], [0.0, 6.96, 8.04], [5.18, 3.42, 8.32], [2.59, 0.08, 8.07], [2.59, 5.34, 9.74], [2.59, 1.65, 10.12], [0.0, 3.67, 11.75], [0.0, 0.0, 11.75], [2.59, 3.67, 11.75], [2.59, 1.83, 13.58], [2.59, 5.5, 13.58], [0.0, 0.0, 15.42], [0.0, 3.67, 15.42], [2.59, 0.0, 15.42], [2.59, 5.5, 17.25], [2.59, 1.83, 17.25], [0.0, 3.67, 19.08], [0.0, 0.0, 19.08], [2.59, 3.67, 19.08], [2.59, 1.83, 20.92], [2.59, 5.5, 20.92], [5.17, 0.06, 22.69], [5.15, 3.62, 22.68], [2.58, 0.0, 22.78], [2.52, 5.26, 24.32], [2.58, 1.85, 24.73], [5.09, 3.46, 26.79], [0.03, 0.13, 25.94], [2.55, 3.84, 26.6], [2.64, 6.35, 27.17], [4.33, 5.26, 44.95], [4.32, 1.6, 44.95], [2.33, 3.43, 45.19], [1.14, 7.09, 45.19], [2.79, 0.52, 45.14], [0.68, 2.67, 45.13], [0.68, 4.19, 45.14], [2.79, 6.34, 45.14], [1.73, 5.26, 43.63], [1.73, 1.6, 43.64], [5.15, 3.43, 43.57], [3.5, 7.1, 43.57], [0.1, 0.52, 43.64], [3.37, 2.68, 43.64], [3.37, 4.18, 43.64], [0.1, 6.34, 43.64], [4.33, 5.26, 41.99], [4.32, 1.6, 41.99], [2.58, 3.43, 42.04], [0.89, 7.1, 42.04], [2.63, 0.52, 42.02], [0.83, 2.67, 42.02], [0.83, 4.19, 42.02], [2.64, 6.34, 42.02], [1.73, 5.26, 40.47], [1.73, 1.6, 40.48], [0.01, 3.43, 40.47], [3.45, 7.1, 40.47], [0.01, 0.52, 40.47], [3.45, 2.67, 40.47], [3.45, 4.18, 40.48], [0.02, 6.34, 40.48], [4.33, 5.26, 38.91], [4.32, 1.6, 38.91], [2.61, 3.43, 38.91], [0.86, 7.1, 38.91], [2.61, 0.52, 38.9], [0.86, 2.67, 38.9], [0.86, 4.18, 38.91], [2.61, 6.34, 38.91], [1.73, 5.26, 37.34], [1.73, 1.6, 37.34], [0.01, 3.43, 37.34], [3.45, 7.1, 37.34], [0.01, 0.52, 37.34], [3.45, 2.67, 37.34], [3.45, 4.18, 37.34], [0.02, 6.34, 37.34], [4.33, 5.26, 35.77], [4.32, 1.6, 35.77], [2.61, 3.43, 35.77], [0.86, 7.1, 35.77], [2.61, 0.52, 35.77], [0.86, 2.67, 35.77], [0.86, 4.18, 35.77], [2.61, 6.34, 35.77], [1.73, 5.26, 34.2], [1.73, 1.6, 34.2], [0.01, 3.43, 34.2], [3.45, 7.1, 34.2], [0.01, 0.52, 34.2], [3.45, 2.67, 34.2], [3.45, 4.18, 34.2], [0.02, 6.34, 34.2], [4.31, 5.24, 32.66], [4.31, 1.62, 32.65], [2.58, 3.42, 32.63], [0.88, 7.1, 32.61], [2.62, 0.52, 32.63], [0.84, 2.67, 32.6], [0.83, 4.19, 32.61], [2.62, 6.33, 32.66], [1.74, 5.16, 30.99], [1.74, 1.72, 30.9], [5.16, 3.41, 31.04], [3.46, 7.11, 31.11], [0.05, 0.53, 30.99], [3.41, 2.66, 31.07], [3.4, 4.16, 31.1], [0.05, 6.35, 31.03], [4.25, 5.19, 29.8], [4.23, 1.64, 29.69], [2.07, 3.47, 28.34], [1.02, 7.1, 29.57], [2.71, 0.48, 29.41], [0.65, 2.68, 29.35], [0.64, 4.2, 29.39], [2.71, 6.3, 29.6]], "largest_force_eV_per_A": 0.024}, "notes_on_the_results": {"warnings": ["K₃AuO's bare levels, and so the dipole, are those of its partly filled plane, and may be far from a real surface's. So may the line-up, where the crystals hardly bond.", "The joined cell has rearranged, moving an atom of K in K₃AuO by 1.4 Å and an atom of Li in LiO by 1.3 Å, and another search could end elsewhere.", "The crystals have begun to react or mix, and the values include that. These atoms have lost at least half of their shortest bonds to their own crystal, and are bonded to the other: 1 Li of LiO (from O to O)."]}, "run_times": ["structure search with the learned potential PET-MAD and D3 (118 atoms): 334 s on 16 vCPUs (AMD EPYC).", "r²SCAN+rVV10 potentials and edges of a bulk crystal in our DFT code, 2 runs (5 to 8 atoms): 4 to 5 s each on 16 vCPUs (AMD EPYC).", "HSE06 band edges of a bulk crystal in our DFT code, 2 runs (5 to 8 atoms): 3 to 5 s each on 16 vCPUs (AMD EPYC).", "r²SCAN+rVV10 relaxation of a slab in our DFT code, 3 runs (30 to 118 atoms): 28 to 335 s each on 16 vCPUs (AMD EPYC).", "r²SCAN+rVV10 single point of a slab in our DFT code, 3 runs (30 to 118 atoms): 51 to 233 s each on 16 vCPUs (Intel Xeon)."]}